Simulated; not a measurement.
{"formula": "Fr2LiF3", "space_group": "C2/m", "property": "effective masses", "method": {"name": "r²SCAN without spin–orbit coupling or phonons, as the bare bands' conductivity masses, averaged over each edge's carriers at 300 K", "program": "The DFT code and BoltzTraP2 26.3.1"}, "notes": ["A carrier's mass is the harmonic mean over directions.", "The distance to the next band is the least at one k-point, among the states within 0.1 eV of the edge.", "Spin–orbit coupling on its heavy atoms can change the masses markedly.", "Values are capped at 50 mₑ. A heavier mass is only rough, and the interpolation's noise can make it far too light.", "Coordinates of k are in the reciprocal axes of the conventional cell.", "The remaining notes are on the crystal's structure and ground state.", "Rough estimates, from structures that learned potentials relaxed, put some other structures of this formula higher, and DFT didn't calculate them.", "Nearly all the compounds of Fr from which the hull is built are copies of like elements' compounds, so a missing competing phase is likelier than usual.", "The gap of a halide in r²SCAN is typically 25 to 35% too narrow, by our tests.", "With spin–orbit coupling a gap in r²SCAN is usually too narrow, so it needn't be nearer the real one than the gap without."], "caution": "Some of these results are doubtful; see the notes after them.", "values": {"electron_mass_mₑ": 0.39, "electron_masses_by_direction_mₑ": {"at 17° from c": 0.4, "across that direction": 0.38}, "electron_density_of_states_mass_mₑ": 0.38, "effective_density_of_conduction_states_at_300_K_per_cm3": 5.9e+18, "conduction_bottom_at": "Γ", "distance_to_the_next_conduction_band_eV": 1.56, "hole_mass_mₑ": 3.7, "hole_masses_by_direction_mₑ": {"along b": 1.4, "at 3° from the normal to the ab plane": 9.0, "at 3° from a": "over 50"}, "hole_density_of_states_mass_mₑ": 7.6, "effective_density_of_valence_states_at_300_K_per_cm3": 5.3e+20, "valence_top_at": "zone-boundary point k = (1, 0, 0)", "distance_to_the_next_valence_band_eV": 0.0}, "structure": {"cell": {"a": 12.228, "b": 6.24, "c": 8.602, "beta": 126.26}, "sites": [["Fr", "4i", 0.0779, 0, 0.3447], ["Fr", "4i", 0.3165, 0, 0.1902], ["Li", "4i", 0.3894, 0, 0.8316], ["F", "4g", 0, 0.2781, 0], ["F", "4i", 0.2167, 0, 0.777], ["F", "4i", 0.3844, 0, 0.6084]], "relaxed_in": "r²SCAN", "starting_structure": "a guess, made by putting other elements into another crystal's structure, with its cell estimated from like compounds, by learned potentials and a fit to DFT's volumes"}, "ground_state": {"method": "r²SCAN", "program": "dft", "energy_above_hull_meV_per_atom": 12, "magnetic_order": "none"}, "notes_on_the_results": {"notes": ["Holes, whose edge lies at the zone-boundary point k = (1, 0, 0): 1.44 mₑ along b, 8.96 at 3° from the normal to the ab plane and 78 at 3° from a, with a harmonic mean of 3.67. Their density-of-states mass, with all bands and valleys, is 7.62 mₑ. At the edge's own wavevector, the next band lies 0.17 eV lower. Among the states within 0.1 eV of the edge, that vertical distance falls to zero."], "on_the_method": {"known_error": "We have no test on bands as narrow as its holes', whose masses depend strongly on the functional, and whose real carriers often hop as small polarons, while in our tests the electrons' masses of 12 semiconductors were 8% off HSE06's."}}, "run_times": {"this_property": ["r²SCAN single point with band energies, 5 runs (12 atoms, 36 k-points): from 19 s to 34 s (both of those: bands at 320 k-points) on 16 vCPUs, summing to 2.2 min.", "r²SCAN single point with band energies (12 atoms, 36 k-points, bands at 1 k-point): 21 s on 4 vCPUs (Intel Xeon).", "BoltzTraP2, band interpolation and Boltzmann transport (12 atoms, 11 bands, 585 irreducible k-points): 9 s on 4 vCPUs (AMD EPYC).", "Together these used 38 vCPU-minutes."]}}